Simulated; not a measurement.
{"formula": "Sr3Pt3Al2", "space_group": "Pnma", "property": "plasma frequency and Fermi velocity", "method": {"name": "r²SCAN", "program": "The DFT code and BoltzTraP2 26.3.1", "known_error": "In our tests on 28 metals, its plasma frequencies missed the measured ones by 13% in the median and were mostly too high, most of all in the magnets Fe and FeSn, at 1.7 and 2.6 times the measured."}, "notes": ["BoltzTraP2 interpolated the bands from 12558 irreducible k-points. The sums over the Fermi surface are at 300 K, without spin–orbit coupling. The plasma frequency is Drude's, unscreened. All electrons are taken to have one mean free path λ, which isn't calculated. Correlations that make electrons heavier are left out."], "structure": {"cell": {"a": 8.081, "b": 15.017, "c": 6.418}, "sites": [["Sr", "4c", 0.16, 0.25, 0.1007], ["Sr", "8d", -0.0113, 0.6075, 0.353], ["Pt", "4c", 0.3082, 0.25, 0.5423], ["Pt", "8d", 0.1539, 0.0441, 0.1054], ["Al", "8d", 0.1443, 0.5919, 0.8742]], "relaxed_in": "r²SCAN", "starting_structure": "a guess, made by putting other elements into another crystal's structure, and relaxing or resizing it with learned potentials"}, "values": {"plasma_frequency_eV": 2.03, "rms_fermi_velocity_1e5_m_per_s": 3.51, "resistivity_times_mean_free_path_1e-16_ohm_m2": 45.2, "lowest_plasma_frequency_eV": 1.6, "highest_plasma_frequency_eV": 2.54, "resistivity_times_mean_free_path_along_best_axis_1e-16_ohm_m2": 29.6, "resistivity_times_mean_free_path_along_worst_axis_1e-16_ohm_m2": 65.6}, "ground_state": {"method": "r²SCAN", "program": "dft", "energy_above_hull_meV_per_atom": 2, "magnetic_order": "none"}, "notes_on_the_results": {"notes": ["The plasma frequency is 2.54 eV along b, 1.85 along a and 1.60 along c, with a root mean square of 2.03. On their own k-mesh, these sums have 0.31 states per eV and atom at the Fermi level.", "The resistivity times λ is 29.6 × 10⁻¹⁶ Ω m² along b, 57.6 along a and 65.6 along c, with a harmonic mean of 45.2."]}, "run_times": {"this_property": ["r²SCAN single point with band energies, 54 runs (32 atoms, 60 k-points): from 54 s (bands at 28 k-points) to 7.4 min (bands at 508 k-points) on 16 vCPUs (Intel Xeon), summing to 3.5 h.", "BoltzTraP2, band interpolation and Boltzmann transport, 6 runs (32 atoms): from 2 s (11 bands, 28 irreducible k-points) to 35 s (12 bands, 2,321 irreducible k-points) on 4 vCPUs (AMD EPYC), summing to 52 s.", "BoltzTraP2, band interpolation and Boltzmann transport, 2 runs (32 atoms, 12 bands): 2.1 min (6,093 irreducible k-points) and 9.5 min (12,558 irreducible k-points) on 32 vCPUs.", "Together these used 63 vCPU-hours."]}}